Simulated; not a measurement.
{"material": "Pm-3m PaIr₃(100) on I4₁/amd Mg₂NF(001)", "family": "metals on semiconductors and insulators", "design": {"substrate": "Mg2NF", "film": "PaIr3", "fit": 1}, "method": "One abrupt interface between two stoichiometric slabs in vacuum, at 0 K, with the film strained to the substrate. Indices are on the axes of each space group's standard setting. Each crystal was relaxed beforehand in r²SCAN+rVV10 in VASP. The learned potential PET-MAD ranked its faces and endings, and with D3 chose the arrangement, and but for magnetic metals and some other magnets set the film's thinning and inner displacements and each slab's far face, which DFT holds as they are. r²SCAN+rVV10 in our DFT code (PAW, 480 eV, dipole correction) relaxed up to 6 Å on each side of the interface, and the same atoms of each slab alone, for up to three pairs of endings. The values are those of the pair with the highest work of separation less the cost of its two cuts, which is the potential's less what the bare slabs gain in DFT. Band edges are those of the unstrained bulk crystals in HSE06, plus any spin–orbit shift from r²SCAN in VASP, lined up by the atoms' potentials in each slab's middle, and followed to the interface along any field there.", "check_against_measurements": {"summary": "The barriers were compared with published measurements on 249 pairs, whatever face was measured and with a pair's two barriers related by its measured gap, and were 0.45 eV off for electrons and 0.53 for holes (root mean square), with the largest misses on wide gaps. Their differences between two substrates under one metal beat predicting none, though for electrons only narrowly without the gaps of over 5 eV, but those between two metals on one substrate didn't: they were 0.44 eV off against 0.38, though 70% of those measured at 0.2 eV or more had the right sign. The works were compared with those of 62 pairs, mostly from liquid drops on ceramics or glass and then raised by 28% (the median by which the solid metals' calculated surface energies exceed their liquids' measured surface tensions), and were 0.76 J/m² too high on average, most of all on nitrides, SiC and diamond, and their differences were worse than predicting none (1.04 against 0.54 J/m²). The dipole is unchecked. Where two metals' barriers were calculated to differ by 0.65 eV or more, the measured difference was typically a third of that, so a ranking of metals is the calculation's, and may not hold in real contacts. The 25 electron barriers that were calculated at 0.6 eV or less, with 1.5 eV or more for holes, were 0.5 eV too low on average. About a fifth of the library was added after this comparison: most of its magnets, ordered alloys and semimetals, every crystal of over 24 atoms, and those with Pr, Nd or a noble gas. Eleven electron barriers with those metals, seven of them Cr's, were then 0.77 eV off, or 0.43 without Cr on BN, which was 2.2 eV too low. Three more were stopped unfinished.", "properties": {"electron barrier": {"bar": "missed, with an error in a change of substrate of 0.63 eV, against a bar of 0.40 and 1.31 for predicting no change", "least_change_taken_as_resolved": "0.65 eV"}, "hole barrier": {"bar": "missed, with an error in a change of substrate of 0.80 eV, against a bar of 0.40 and 1.71 for predicting no change", "least_change_taken_as_resolved": "0.8 eV"}}, "failed": {"a barrier's change between two metals on one substrate": "an error of 0.44 eV, against a bar of 0.40 and 0.38 for predicting no change", "work of separation": "an error in a change of 1.04 J/m², against a bar of 0.45 and 0.54 for predicting no change"}}, "known_limit": "Against measurements of liquid metals on crystals with a gap, this method's works of separation did worse than predicting no change. They are those of ideal, clean faces, and can be many times the measured ones, above all on diamond, SiC and nitrides. Our DFT code often warns that a k-mesh, which is shifted off Γ, lacks the crystal's symmetry. For 107 bulk crystals with that warning, the HSE06 gaps were within 0.1 eV of VASP's. Its effect on the slabs is untested.", "warnings": ["Nothing tests how far the two crystals would react in time, or whether this interface could be grown. Other faces, endings or oxygen contents can give very different values."], "substrate": {"formula": "Mg2NF", "space_group": "I4_1/amd", "lattice_lengths_A": [4.156, 4.156, 9.986], "face": "(001)", "cells_in_the_ending": 1, "outer_planes_before_relaxing": "Mg, NF at 0.4 Å, Mg at 0.7 Å, Mg at 2.5 Å", "on_the_relaxed_bare_face": "each element's outermost atom lies at a depth of 0.0 Å for Mg, 0.1 Å for F and 0.3 Å for N", "hse06_gap_eV": 3.67, "r2scan_rvv10_gap_without_spin_orbit_coupling_eV": 2.93, "spin_orbit_coupling_included": false, "bare_ionisation_energy_eV": 4.92, "bare_electron_affinity_eV": 1.25}, "film": {"formula": "PaIr3", "space_group": "Pm-3m", "lattice_lengths_A": [4.049, 4.049, 4.049], "face": "(100)", "cells_in_the_ending": 1, "outer_planes_before_relaxing": "Ir₂, PaIr at 2.0 Å", "on_the_relaxed_bare_face": "each element's outermost atom lies at a depth of 0.0 Å for Ir and 1.7 Å for Pa", "note": "The lattice lengths are the unstrained crystal's, and the bare levels the strained film's.", "bare_work_function_eV": 5.19}, "fit": "1 cell of PaIr₃(100) on 1 of Mg₂NF(001), with [001] along [100], in 17.3 Å² and 44 atoms; the film is strained by +2.6% and +2.6% in the plane and −2.3% along its normal", "values": {"electron_barrier_eV": 2.17, "hole_barrier_eV": 1.5, "work_of_separation_J_per_m2": 2.44, "shortest_distance_across_A": 2.15, "interface_dipole_eV": 1.76}, "standard_errors": {"work_of_separation_J_per_m2": 0.02, "electron_barrier_eV": 0.23, "hole_barrier_eV": 0.23, "interface_dipole_eV": 0.31, "shortest_distance_across_A": 0.1}, "definitions": {"electron_barrier_eV": "The substrate's conduction edge less the Fermi level.", "hole_barrier_eV": "The Fermi level less the substrate's valence edge.", "work_of_separation_J_per_m2": "The energy to part the interface into two relaxed slabs, with the film still strained.", "shortest_distance_across_A": "The shortest distance between an atom of the substrate and one of the film.", "interface_dipole_eV": "How far joining raises the film's levels against the substrate's, from where a common vacuum level puts them.", "standard_errors": "Rough allowances for tied endings, a field in a slab, charge in r²SCAN's bands or a semimetal's gap on the k-mesh. They aren't statistical, and leave out the method's own error."}, "search": ["the learned potential PET-MAD, with D3's dispersion, relaxed 32 placings of 3 pairs of endings, and has a work of separation of 2.73 J/m² for this one", "Mg₂NF ends, before relaxing and in one cell of its face, in Mg, NF at 0.4 Å, Mg at 0.7 Å, Mg at 2.5 Å", "PaIr₃ ends, before relaxing and in one cell of its face, in Ir₂, PaIr at 2.0 Å"], "other_endings": ["in the same DFT with PaIr₃ ending in PaIr, Ir₂ at 2.0 Å, which ranks 0.04 J/m² behind: electron barrier 1.72 eV, hole barrier 1.95 eV, dipole +1.15 eV and work of separation 2.40 J/m², with a bare work function of 4.12 eV for PaIr₃ and Pa–N nearest across (its joined cell's furthest atom, of F, moved 0.66 Å)", "in the same DFT with PaIr₃ ending in Ir, PaIr at 2.0 Å (the cut goes through a plane of Ir₂, and leaves it partly filled, with Ir), which ranks 0.35 J/m² behind: electron barrier 1.27 eV, hole barrier 2.41 eV, dipole +1.86 eV and work of separation 2.17 J/m², with a bare work function of 4.38 eV for PaIr₃ and Ir–N nearest across (its joined cell's furthest atom, of Ir, moved 0.26 Å)", "another pair of endings ties with the first, in this ranking or in the potential's alone, so its values could have come first"], "bonding": "shortest distance across 2.15 Å (Ir–N, the film's atom first); contacts within 1.17 times their covalent radii and 0.7 Å of both atoms' shortest: Ir–N 5.8 per nm² at 2.15 Å, Ir–Mg 23.2 per nm² at 2.78–2.88 Å", "structure": {"cell_A": [[4.156, 0.0, 0.0], [0.0, 4.156, 0.0], [0.0, 0.0, 43.2]], "symbols": "Mg N F Mg Mg N F Mg Mg N F Mg Mg N F Mg Mg N F Mg Mg N F Mg Mg N F Mg Mg N F Mg Pa Ir Ir Ir Pa Ir Ir Ir Pa Ir Ir Ir", "substrate_atoms": 32, "positions_from_the_learned_potential_A": [[2.07, 2.08, 6.71], [2.07, 0.0, 7.04], [4.15, 2.08, 6.77], [4.15, 4.15, 7.29], [2.08, 4.16, 9.13], [4.15, 4.16, 9.51], [2.08, 2.08, 9.57], [4.15, 2.08, 9.9], [4.16, 4.16, 11.64], [4.16, 2.08, 12.01], [2.08, 4.16, 12.01], [2.08, 2.08, 12.38], [4.16, 2.08, 14.14], [2.08, 2.08, 14.51], [4.16, 4.16, 14.51], [2.08, 0.0, 14.87], [2.08, 2.08, 16.63], [2.08, 4.16, 17.0], [4.16, 2.08, 17.0], [0.0, 0.0, 17.37], [2.08, 4.16, 19.13], [4.16, 4.16, 19.5], [2.08, 2.08, 19.5], [0.0, 2.08, 19.87], [0.0, 0.0, 21.67], [0.0, 2.08, 21.94], [2.08, 0.0, 21.99], [2.08, 2.08, 22.24], [0.0, 2.08, 24.12], [2.08, 2.08, 24.36], [4.15, 0.0, 23.9], [2.08, 0.0, 24.7], [2.08, 4.15, 36.49], [0.0, 2.07, 36.37], [0.0, 4.15, 34.49], [2.08, 2.08, 34.49], [2.08, 4.16, 32.48], [0.0, 2.08, 32.5], [4.15, 4.16, 30.52], [2.08, 2.08, 30.51], [2.07, 4.15, 28.48], [4.16, 2.08, 28.51], [0.0, 4.15, 26.69], [2.08, 2.08, 26.54]], "relaxed_positions_A": [[2.07, 2.08, 6.71], [2.07, 0.0, 7.04], [4.15, 2.08, 6.77], [4.15, 4.15, 7.29], [2.08, 4.16, 9.13], [4.15, 4.16, 9.51], [2.08, 2.08, 9.57], [4.15, 2.08, 9.9], [4.16, 4.16, 11.64], [4.16, 2.08, 12.01], [2.08, 4.16, 12.01], [2.08, 2.08, 12.38], [4.16, 2.08, 14.14], [2.08, 2.08, 14.51], [4.16, 4.16, 14.51], [2.08, 0.0, 14.87], [2.08, 2.08, 16.63], [2.08, 4.16, 17.0], [4.16, 2.08, 17.0], [0.0, 0.0, 17.37], [2.08, 4.16, 19.13], [4.16, 4.16, 19.5], [2.08, 2.08, 19.5], [0.0, 2.08, 19.87], [0.0, -0.0, 21.68], [0.0, 2.08, 21.97], [2.08, -0.0, 22.05], [2.08, 2.08, 22.27], [0.0, 2.08, 24.14], [2.08, 2.08, 24.44], [4.16, -0.0, 23.95], [2.08, -0.0, 24.74], [2.08, 4.15, 36.5], [0.0, 2.07, 36.38], [0.01, 4.15, 34.5], [2.09, 2.08, 34.5], [2.08, 4.15, 32.49], [0.0, 2.08, 32.51], [4.16, 4.16, 30.53], [2.08, 2.08, 30.53], [2.08, 4.16, 28.5], [4.16, 2.08, 28.55], [0.0, 4.16, 26.74], [2.08, 2.08, 26.59]], "largest_force_eV_per_A": 0.063}, "run_times": ["structure search with the learned potential PET-MAD and D3 (44 atoms): 139 s on 16 vCPUs (AMD EPYC).", "r²SCAN+rVV10 potentials and edges of a bulk crystal in our DFT code (8 atoms): 4 s on 16 vCPUs (AMD EPYC).", "HSE06 band edges of a bulk crystal in our DFT code (8 atoms): 4 s on 16 vCPUs (AMD EPYC).", "r²SCAN+rVV10 relaxation of a slab in our DFT code, 6 runs (12 to 44 atoms): 63 to 511 s each on 16 vCPUs (AMD EPYC).", "r²SCAN+rVV10 single point of a slab in our DFT code, 6 runs (12 to 44 atoms): 29 to 240 s each on 16 vCPUs (AMD EPYC).", "r²SCAN+rVV10 relaxation of a slab in our DFT code (32 atoms): 25 s on 16 vCPUs (AMD EPYC).", "r²SCAN+rVV10 single point of a slab in our DFT code (32 atoms): 16 s on 16 vCPUs (AMD EPYC)."]}